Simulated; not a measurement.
{"property": "how strain changes a point defect's energies", "host": "rutile GeO2", "formula": "GeO2", "defect": "Ta on a site of Ge", "symbol": "Ta_Ge", "method": "Plane-wave PAW DFT, in a supercell of 144 sites with one k-point away from Γ, Gaussian smearing of 0.01 eV and no symmetry, at 0 K and without vibrations, dispersion or spin–orbit coupling. Each charge starts from its own lowest site, structure and spin, which a search of many sites, rebonded shapes and random moves had found in r²SCAN and HSE06, without strain. HSE06 relaxed the atoms to 0.005 eV/Å without strain, and to 0.01 at each strain of the series. DD-r²SCAN and r²SCAN each moved the atoms again, without strain. Each method has its own lattice and elastic constants, and its cutoff's middle is 510 eV in HSE06, 570 eV in DD-r²SCAN and 570 eV in r²SCAN. DD-r²SCAN is a dielectric-dependent global hybrid on r²SCAN, whose 24.9% of exact exchange is the inverse of r²SCAN's optical permittivity. G₀W₀ gives only the slope of the host's gap, on r²SCAN's orbitals and lattice and among 4×4×4 k-points, and warned that its gap or screening isn't converged. Each relaxed cell was searched for lower electronic states, with an open shell's net spin held. A strained one starts from the unstrained structure and magnetic order, so another form may come lower under strain. Dipoles come from the stress less the perfect supercell's, averaged over the defect's own symmetry. Charged formation energies have Kumagai and Oba's correction, with r²SCAN's static permittivity and its slope in the strain. Their dipoles take the band edge's own slope, in place of the program's estimated offset.", "known_error": "Against measurements, and as a share of their mean size, HSE06 missed the volumes of 12 dopants in Si, Ge, GaAs and diamond by 20% on average, the pressure shifts of 16 levels in Si, Ge, GaAs and InP by 19%, and the traceless dipoles of 6 defects in Si and diamond by 26%, with every clear sign right. Most of those levels' shifts are largely the band's own. No other host was checked, and so no oxide or nitride.", "definitions": "Strain and stress are positive in tension. The conventional cell's a lies along x and its b in the plane of x and y, and tensors are listed as xx, yy, zz, yz, xz and xy. The elastic dipole is minus the formation energy's slope in the strain, with the atoms' chemical potentials fixed. The relaxation volume is that energy's slope in the pressure, where 1 Å³ is 6.24 meV/GPa. It's the crystal's change of volume at a fixed number of sites. An atom's listed neighbours are only its nearest, and may leave out bonds that are over about a tenth longer. A charged defect's values depend on where its electrons go, and have the Fermi level tied to the valence band's top unless they name the conduction band. Where a strain splits either edge, dipoles and slopes take its mean, while the series takes the highest valence state and the lowest conduction one. Under biaxial strain the crystal is a film on the named plane with a free face, and under uniaxial stress a bar along the named direction with free sides, both by linear elasticity. The values hold only for the printed form and its copies under the host's symmetry. Any form on an unlike site or along an unlike bond wasn't strained, though it can lie close in energy and have slopes of the other sign.", "notes": ["All the methods share a supercell and k-point that needn't have the host's symmetry. Where an unpaired electron has nearly equal orbitals to choose from, that can pick one or turn the dipole."], "host_crystal": {"space_group": "P4_2/mnm", "a_b_c_Å": {"HSE06": [4.408, 4.408, 2.861], "DD-r²SCAN": [4.369, 4.369, 2.844], "r²SCAN": [4.412, 4.412, 2.87]}, "volume_per_atom_Å3": {"HSE06": 9.27, "DD-r²SCAN": 9.05, "r²SCAN": 9.31}, "bulk_modulus_GPa": {"HSE06": 244, "DD-r²SCAN": 274, "r²SCAN": 241}, "elastic_constants_in_HSE06_GPa": {"C11": 330, "C12": 179, "C13": 183, "C33": 603, "C44": 158, "C66": 261}, "band_gap_eV": {"HSE06": 3.85, "DD-r²SCAN": 5.43, "r²SCAN": 2.5}, "gap_under_pressure_meV_per_GPa": {"HSE06": 52.8, "DD-r²SCAN": 52.1, "r²SCAN": 51.4, "G₀W₀": 64.3}, "dipole_to_add_per_unit_charge_for_the_conduction_band_in_HSE06_eV": [11.6, 11.6, 20.1, 0.0, 0.0, 0.0]}, "states": [{"charge": 1, "net_spin_μB": 0, "structure_in_HSE06": {"point_group_within_0.1_Å": "mmm", "in_words": "One Ta has 6 O at 1.95 to 1.97 Å, and lies on a site of Ge, which in the perfect crystal has 6 neighbours at a mean 1.88 Å.", "nearest_atoms_Å": ["Ta 0.00 0.00 0.00", "O -0.88 -0.88 1.50", "O 0.88 0.88 1.50", "O -0.88 -0.88 -1.50", "O 0.88 0.88 -1.50", "O -1.39 1.39 0.00", "O 1.39 -1.39 0.00"]}, "Bader_charges_and_volumes_in_HSE06": "Ta +3.16 e and 8.5 Å³; the perfect host's Ge +2.64 e and 5.9 Å³; the perfect host's O -1.32 e and 11.0 Å³", "elastic_dipole_eV": {"HSE06": [10.7, 10.7, 15.4, 0.0, 0.0, 0.8], "DD-r²SCAN": [12.0, 12.0, 17.0, 0.0, 0.0, 0.5], "r²SCAN": [10.5, 10.5, 15.0, 0.0, 0.0, 0.7]}, "relaxation_volume_Å3": {"HSE06": 7.5, "DD-r²SCAN": 7.5, "r²SCAN": 7.5}, "relaxation_volume_with_the_Fermi_level_at_the_conduction_band_Å3": {"HSE06": 15.9, "DD-r²SCAN": 15.9, "r²SCAN": 15.7}, "slopes_of_the_formation_energy": {"meV_per_%_of_biaxial_strain": {"(0 0 1)": {"HSE06": -120, "DD-r²SCAN": -137, "r²SCAN": -119}}, "meV_per_%_of_strain_under_uniaxial_stress": {"[1 0 0]": {"HSE06": -33, "DD-r²SCAN": -36, "r²SCAN": -31}}}}, {"charge": 0, "net_spin_μB": 1, "structure_in_HSE06": {"point_group_within_0.04_Å": "mmm", "in_words": "One Ta has 6 O at 1.99 to 2.00 Å, and lies on a site of Ge, which in the perfect crystal has 6 neighbours at a mean 1.88 Å. The largest moments, in μB, are 0.72 on Ta.", "nearest_atoms_Å": ["Ta 0.00 0.00 0.00", "O -1.41 1.40 0.00", "O 1.40 -1.41 0.00", "O -0.88 -0.88 1.57", "O -0.88 -0.88 -1.57", "O 0.88 0.88 -1.57", "O 0.88 0.88 1.57"]}, "Bader_charges_and_volumes_in_HSE06": "Ta +2.72 e and 9.8 Å³", "elastic_dipole_eV": {"HSE06": [10.8, 10.8, 22.1, 0.0, 0.0, -3.8], "DD-r²SCAN": [12.2, 12.2, 23.8, 0.0, 0.0, -4.1], "r²SCAN": [10.8, 10.8, 22.0, 0.0, 0.0, -3.8]}, "relaxation_volume_Å3": {"HSE06": 8.2, "DD-r²SCAN": 8.3, "r²SCAN": 8.4}, "slopes_of_the_formation_energy": {"meV_per_%_of_biaxial_strain": {"(0 0 1)": {"HSE06": -81, "DD-r²SCAN": -99, "r²SCAN": -83}}, "meV_per_%_of_strain_under_uniaxial_stress": {"[1 0 0]": {"HSE06": -22, "DD-r²SCAN": -26, "r²SCAN": -22}}}}], "levels": [{"transition": "(+1/0)", "notes": ["In r²SCAN it lies outside the gap."], "above_the_valence_band_eV": {"HSE06": 3.66, "DD-r²SCAN": 4.25, "r²SCAN": 2.79}, "growth_of_its_distance_from_the_valence_band_meV_per_GPa": {"HSE06": 4, "DD-r²SCAN": 5, "r²SCAN": 6}, "growth_of_its_distance_from_the_conduction_band_meV_per_GPa": {"HSE06": 48, "DD-r²SCAN": 47, "r²SCAN": 46}}], "agreement_of_the_methods": "Each of the defect's volumes and slopes has 3 methods. Of the 9 that aren't close to zero, they agree on every sign, and their range is a median 12% of the largest size. They agree on the order of the charges' volumes.", "series_in_HSE06": {"hydrostatic_pressure": {"volume_change_%": [-1.5, 0.0, 1.5], "pressure_GPa": [3.84, 0.0, -3.49], "band_gap_eV": [4.052, 3.854, 3.665], "charge_+1": {"change_in_formation_energy_meV": [175, 0, -165], "the_same_at_the_conduction_band_meV": [374, 0, -354], "mean_distance_from_Ta_to_its_6_nearest_O_Å": [1.949, 1.956, 1.962]}, "charge_0": {"change_in_formation_energy_meV": [192, 0, -181], "mean_distance_from_Ta_to_its_6_nearest_O_Å": [1.989, 1.996, 2.002]}, "(+1/0)_above_the_valence_band_eV": [3.676, 3.659, 3.643]}, "biaxial_strain_on_(0 0 1)": {"strain_%": [-2.0, -1.0, 0.0, 1.0, 2.0], "stress_GPa": [-8.97, -4.23, 0.0, 3.73, 6.98], "volume_change_per_unit_strain": 1.39, "band_gap_eV": [4.126, 3.977, 3.854, 3.756, 3.685], "rise_of_the_valence_top_beyond_its_mean_slope_meV": [-15, -4, 0, -4, -15], "charge_+1": {"change_in_formation_energy_meV": [258, 124, 0, -113, -216], "the_same_at_the_conduction_band_meV": [531, 248, 0, -211, -384], "mean_distance_from_Ta_to_its_6_nearest_O_Å": [1.946, 1.951, 1.956, 1.96, 1.965]}, "charge_0": {"change_in_formation_energy_meV": [206, 92, 0, -70, -118], "mean_distance_from_Ta_to_its_6_nearest_O_Å": [1.984, 1.99, 1.996, 2.001, 2.006]}, "(+1/0)_above_the_valence_band_eV": [3.607, 3.627, 3.659, 3.702, 3.757], "notes": ["At +2%, (+1/0) lies in the conduction band, so the charge 0 isn't stable in the gap there, though the supercell holds it."]}, "uniaxial_stress_along_[1 0 0]": {"strain_%": [-1.0, 0.0, 1.0], "stress_GPa": [-2.19, 0.0, 2.19], "volume_change_per_unit_strain": 0.38, "band_gap_eV": [3.891, 3.854, 3.829], "rise_of_the_valence_top_beyond_its_mean_slope_meV": [-7, 0, -6], "charge_+1": {"change_in_formation_energy_meV": [26, 0, -39], "the_same_at_the_conduction_band_meV": [63, 0, -64], "mean_distance_from_Ta_to_its_6_nearest_O_Å": [1.955, 1.956, 1.957]}, "charge_0": {"change_in_formation_energy_meV": [22, 0, -22], "mean_distance_from_Ta_to_its_6_nearest_O_Å": [1.994, 1.996, 1.997]}, "(+1/0)_above_the_valence_band_eV": [3.656, 3.659, 3.676]}}, "run_times": ["HSE06 relaxation and search for lower states of the perfect supercell, in the DFT code (144 atoms): 21 s on one H200.", "HSE06 relaxation and search for lower states, in the DFT code, 2 runs (144 atoms): 28 to 31 s each on one H100.", "HSE06 relaxations and searches for lower states under strain of the perfect supercell, in the DFT code, 2 runs (144 atoms): 35 to 42 s each on one H200.", "HSE06 relaxations and searches for lower states under strain of the perfect supercell, in the DFT code (144 atoms): 75 s on one H100.", "HSE06 relaxations and searches for lower states under strain, in the DFT code, 2 runs (144 atoms): 172 to 180 s each on one H100.", "DD-r²SCAN relaxation and search for lower states of the perfect supercell, in the DFT code (144 atoms): 28 s on one H200.", "DD-r²SCAN relaxation and search for lower states, in the DFT code, 2 runs (144 atoms): 40 to 42 s each on one H100.", "r²SCAN relaxation and search for lower states of the perfect supercell, in the DFT code (144 atoms): 155 s on 8 vCPUs (Intel Xeon).", "r²SCAN relaxation and search for lower states, in the DFT code, 2 runs (144 atoms): 229 to 312 s each on 8 vCPUs (AMD EPYC, AMD EPYC 9755)."]}